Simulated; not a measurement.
{"material": "amorphous SiO₂ on Si₀.₂₅Ge₀.₇₅(001), slab 3 of 3", "what": "A dielectric film's permittivity, and the inverse capacitance of its ideal interface, calculated in r²SCAN+rVV10", "check_against_measurements": "Neither the interface capacitance nor the permittivity was checked against measurements on such a channel. On six capacitors the same method's interface capacitance failed its check, doing worse than guessing. So it is only this model interface's, and shouldn't be taken for a real device's.", "starting_cell": "A slab has 20 Å of the channel, at r²SCAN's lattice from VASP, under 16 Å of the insulator, in a cell of 63 Å² with vacuum on both sides. Hydrogen closes the channel's back, and one of its deep planes is held. An ordered cell stands in for Si₀.₂₅Ge₀.₇₅. The film is one small network of tetrahedra, which stands in for the glass but repeats with the cell. Its own bonds all join a cation to an anion, hydrogen closes its top, and the interface is abrupt, with no interlayer. By our own rule, the channel's 8 cut bonds go to the film's anions. 16 networks were annealed by switching bonds under a model of springs. The learned potential PET-MAD relaxed 12 of low energy, of which 12 kept their bonds. r²SCAN in our DFT code (PAW, 500 eV) relaxed the lowest 3 of those to 0.04 eV/Å. The runs that made it aren't among those below.", "relaxation": "r²SCAN+rVV10 in our DFT code relaxed that cell again, to 0.01 eV/Å, on r²SCAN's lattice, at which it leaves the channel in slight tension (about 0.6% in Ge), with no spin and with only its lowest 3 Å held. No atom moved more than 0.52 Å. It wasn't searched for unstable modes.", "warnings": ["The channel is only about 2 to 3 nm thick, so it is a quantum well and not a wafer's inversion layer. The inverse capacitance includes the carriers' depth in it, and so depends on its thickness, on their sign and density, and on whether the interface holds them. In many such cells they spread through the whole well.", "The k-mesh is too coarse to resolve the subbands away from Γ, or any other valleys, and there is no spin–orbit coupling. Neither effect was tested.", "So small a cell of a glass gives only rough values."], "definitions": "The permittivity is along the film's normal. For a film of thickness t, 1/C per area is t/(ε ε₀) plus this one interface's inverse capacitance, and a capacitor's other interface adds its own. t counts from an arbitrary plane between the two sides, at the height 27.27 Å in the structure below, and each Å by which that plane is moved into the film adds 11.29/ε m²/F. A negative value only means that the film acts thinner than t. The added oxide thickness is the same quantity in Å of SiO₂. The channel's quantum capacitance is left out, and is a further term in series, which can be far larger.", "with_relaxed_ions": {"method": "r²SCAN+rVV10, on 4×4 k-points with 0.026 eV of Fermi–Dirac smearing. A charged sheet over the film draws in 3×10¹² holes per cm², and the values come from a straight line through the potential's change in the film. The ions relax in its field, at 0 K, with the film free along its normal and in shear but clamped in its plane. Constant forces cancel those that the first relaxation left.", "program": "Our DFT code (PAW, 500 eV)", "known_error": "The inverse capacitance depends on the model by several m²/F. Two of CaF₂ on Si(111), with 20 and 30 Å of Si, differ by 3.2. Four of SiO₂ on Si(001), with different bonding, were nearly 5 apart in a trial, which missed our bar of 2.9. The permittivity's error is unknown here. In thicker, unstrained crystalline films on metals it was a median of 4% from measurements, but four of five above 30 were 18 to 110% too high.", "warnings": ["Some of these results are doubtful; see the notes after them."], "why_null": "The film is too thin or uneven for one permittivity, which varies by 11% in its middle. The inverse capacitance's own estimated error is 2.4 m²/F.", "errors_from_the_lines_bend_and_any_leak_alone": {"permittivity": 0.4, "inverse_capacitance_m2_per_F": 2.0}, "static_permittivity": null, "inverse_interface_capacitance_m2_per_F": null, "added_oxide_thickness_A": null, "notes_on_the_results": {"warnings": ["The gate stack's results may be inaccurate because the permittivity varies by 10.6% near the middle of the film. Use a thicker film of one material."]}}, "with_frozen_ions": {"method": "r²SCAN+rVV10, on 4×4 k-points with 0.026 eV of Fermi–Dirac smearing. A charged sheet over the film draws in 3×10¹² holes per cm², and the values come from a straight line through the potential's change in the film. The ions are frozen.", "program": "Our DFT code (PAW, 500 eV)", "known_error": "The inverse capacitance depends on the model by several m²/F. Two of CaF₂ on Si(111), with 20 and 30 Å of Si, differ by 3.2. Four of SiO₂ on Si(001), with different bonding, were nearly 5 apart in a trial, which missed our bar of 2.9. The permittivity's error is unknown here. In thicker, unstrained crystalline films on metals it was 5% too high on average.", "warnings": ["Some of these results are doubtful; see the notes after them."], "why_null": "The film is too thin or uneven for one permittivity, which varies by 7% in its middle. The inverse capacitance's own estimated error is 2.7 m²/F.", "errors_from_the_lines_bend_and_any_leak_alone": {"permittivity": 0.1, "inverse_capacitance_m2_per_F": 3.0}, "electronic_permittivity": null, "inverse_interface_capacitance_m2_per_F": null, "added_oxide_thickness_A": null, "notes_on_the_results": {"warnings": ["The gate stack's results may be inaccurate because the permittivity varies by 6.7% near the middle of the film. Use a thicker film of one material."]}}, "structure": {"about": "As relaxed above.", "cell_in_the_plane_A": [[7.94, 0.0], [0.0, 7.94]], "symbols": "Ge Ge Ge Ge Si Ge Ge Si Si Ge Ge Si Ge Ge Ge Ge Ge Ge Ge Ge Si Ge Ge Si Si Ge Ge Si Ge Ge Ge Ge Ge Ge Ge Ge Si Ge Ge Si Si Ge Ge Si Ge Ge Ge Ge Ge Ge Ge Ge Si Ge Ge Si Si Ge Ge Si H H H H H H H H Si Si Si Si Si Si Si Si Si Si Si Si Si Si Si Si Si Si Si Si O O O O O O O O O O O O O O O O O O O O O O O O O O O O O O O O O O O O O O O O O O H H H H", "positions_A": "7.48 4.04 26.97; 7.58 7.84 26.91; 4.33 7.89 26.96; 4.30 4.03 26.63; 7.91 5.93 25.52; 7.85 1.99 25.66; 4.03 6.04 25.40; 4.06 1.92 25.56; 1.96 5.96 24.20; 1.98 1.97 24.30; 6.02 5.99 24.03; 5.96 1.96 24.15; 1.99 3.96 22.84; 1.96 7.94 22.82; 6.00 0.06 22.69; 5.96 3.93 22.75; 0.03 3.98 21.36; 0.04 7.94 21.31; 3.95 0.03 21.37; 3.95 3.93 21.37; 0.04 5.95 19.97; 7.95 2.00 19.93; 3.93 5.95 19.99; 3.98 1.98 19.96; 1.97 5.95 18.59; 2.02 1.99 18.57; 5.98 5.95 18.63; 5.94 1.99 18.60; 2.00 4.00 17.18; 1.99 7.91 17.20; 5.96 0.02 17.22; 5.95 3.95 17.21; 7.94 3.99 15.78; 7.94 7.92 15.78; 3.98 0.02 15.78; 3.98 3.95 15.77; 0.02 5.96 14.39; 7.92 1.98 14.39; 3.96 5.96 14.38; 4.00 1.98 14.39; 1.97 5.96 13.02; 2.01 1.98 13.03; 5.98 5.96 13.02; 5.94 1.98 13.02; 1.99 3.99 11.63; 1.99 7.92 11.63; 5.96 0.02 11.63; 5.96 3.95 11.63; 0.00 3.99 10.21; 0.00 7.92 10.21; 3.97 0.02 10.21; 3.97 3.95 10.21; 0.02 5.95 8.82; 7.92 1.98 8.81; 3.95 5.95 8.81; 3.99 1.98 8.82; 1.96 5.96 7.47; 2.01 1.99 7.47; 5.98 5.96 7.47; 5.93 1.99 7.47; 1.98 4.83 6.56; 1.98 7.08 6.56; 1.99 0.79 6.50; 1.99 3.18 6.50; 5.96 4.76 6.50; 5.96 7.15 6.50; 5.95 0.86 6.56; 5.95 3.11 6.56; 1.92 3.49 33.09; 2.91 2.63 35.77; 1.71 0.17 37.12; 4.37 6.66 36.86; 1.78 7.47 40.17; 1.37 4.31 39.97; 5.37 6.11 31.54; 3.90 3.57 30.95; 1.95 3.51 28.64; 7.03 0.73 41.38; 6.77 2.82 39.14; 5.70 1.14 31.38; 6.80 0.68 36.81; 5.53 2.10 34.41; 0.11 6.03 32.74; 3.98 4.14 38.31; 4.51 6.92 41.54; 1.96 0.50 28.86; 5.72 5.31 34.32; 0.76 0.89 31.66; 0.77 7.50 32.60; 0.68 7.63 28.32; 2.05 3.50 34.70; 5.66 1.40 32.97; 5.06 7.62 31.05; 5.96 7.81 27.65; 1.90 0.23 38.72; 6.72 2.10 40.58; 3.18 7.65 40.94; 2.50 3.54 30.14; 2.87 7.18 36.48; 5.35 3.51 38.88; 1.86 0.66 30.47; 5.01 5.81 35.66; 5.81 3.69 34.31; 0.59 0.23 41.00; 3.43 3.45 32.50; 1.96 1.96 28.13; 4.86 5.89 33.07; 6.62 1.42 35.38; 7.07 1.75 37.97; 5.81 4.08 27.58; 7.26 1.15 30.95; 1.89 1.66 36.53; 1.21 4.86 32.63; 4.87 2.31 30.60; 6.97 5.85 31.52; 4.64 4.98 30.64; 4.05 1.80 34.99; 7.23 5.89 34.14; 5.90 7.57 40.98; 2.74 3.79 39.28; 3.65 3.58 36.84; 0.18 7.66 36.76; 3.34 7.73 28.42; 0.45 4.09 28.49; 1.13 2.17 32.58; 7.99 3.88 39.13; 1.40 5.92 40.01; 4.21 5.74 38.18; 5.42 7.85 37.19; 2.96 4.37 27.72; 6.98 1.00 42.82; 1.31 3.76 41.33; 4.49 5.49 41.14; 4.48 7.07 43.01"}, "run_times": ["r²SCAN+rVV10 relaxation of the stack in our DFT code (134 atoms): 523 s on 16 vCPUs (AMD EPYC).", "r²SCAN+rVV10 gating of the stack with frozen ions in our DFT code (134 atoms): 425 s on 32 vCPUs (AMD EPYC).", "r²SCAN+rVV10 gating of the stack with relaxed ions in our DFT code (134 atoms): 3,798 s on 60 vCPUs (Intel Xeon)."]}